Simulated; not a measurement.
{"series": "Wet etching of WO₂(OH)–OWO₂OH by H₃O⁺ (hydrolysis)", "what_changes": "the number of explicit waters", "about": "These values are gathered from the members' own records, and the series may have further members that aren't given here. A pair of members is compared in the methods that have both. The methods disagree on it if two put it in opposite orders, each by more than any stated margin, and it's otherwise too close to tell if one is within that margin. Signs are counted likewise. A percentage is null where the mean size is within the margin. Agreement between methods doesn't show that they're right.", "quantities": [{"quantity": "the free-energy barrier at 25 °C, in kJ/mol, as the largest rise from the separate reactants, their complex or an intermediate", "methods_and_checks": ["Each cluster is a free molecule, whose name gives the bond that breaks after a dash, or as atoms 1 and 2 of its SMILES, and one step's rate isn't a film's etch rate. The functionals' values are def2-TZVPD single points by PySCF 2.15.1, in SMD water unless another continuum is named, on B3LYP-D4's structures, which a learned potential proposed, and with B3LYP-D4's vibrations. Any CCSD(T) is Psi4 1.11's DLPNO, with MP2's correction to the basis limit and ωB97M-V's solvation. The separate reactants are the cluster alone, and the etchant with its waters, each at 1 mol/L but for water, which is pure. Every method's barrier is along the path whose top is the lowest found by ωB97M-V, though it may start from a minimum beside that path, and every method's highest free energy is on that same path, which needn't be the lowest by the other methods. These calculations missed their check against measurements. ωB97M-V's barriers are 13 kJ/mol (17%) off on average for molecules in water, and order 49 of 53 clearly different pairs rightly, but its differences are about as far off as the measured ones are large. Against films' etch rates it's 27 kJ/mol (30%) off for Si, Ge and their compounds, and 44 (54%) too low for metals' oxides. It orders only 24 of 35 clear pairs of films rightly, and wrongly makes nitride faster than silica in dilute HF, and Ge slower than Si in H₂O₂.", "A metal starts with at most four neighbours here, fewer than it has in many solids, and so may react far more easily than its film. Its levels include its uptake of water, which is taken to be fast, so they aren't like for like with a nonmetal's. It can take up only the case's own few waters, which it shares with any second metal, so it may still have too few.", {"for": ["no further water molecules", "1 further water molecule"], "about": "The continuum alone hydrates a small ion too weakly, so with few waters the separate reactants lie too high, by tens of kJ/mol where there are none, and the levels above them are too low. The barrier can still be much higher, with so little water to carry a proton or hydrate the group that leaves."}, "Water's own path also runs in such a bath, so a barrier above water's doesn't mean that this etchant slows the step."], "members": [{"member": "no further water molecules", "note": "Hydrolysis. Its record lists a doubt.", "ωB97M-V": 32.8, "PBE0-D3(BJ)": 37.2, "r²SCAN-D4": 36.5, "LC-ωPBE-D3(BJ)": 34.9, "ωB97M-V in C-PCM": 74.8}, {"member": "1 further water molecule", "note": "Hydrolysis. Its record lists a doubt.", "ωB97M-V": 43.3, "PBE0-D3(BJ)": 53.9, "r²SCAN-D4": 46.3, "LC-ωPBE-D3(BJ)": 46.5, "ωB97M-V in C-PCM": 70.9}, {"member": "2 further water molecules", "note": "Hydrolysis. Its record lists a doubt.", "ωB97M-V": 27.0, "PBE0-D3(BJ)": 31.6, "r²SCAN-D4": 31.3, "LC-ωPBE-D3(BJ)": 28.7, "ωB97M-V in C-PCM": 44.0}, {"member": "3 further water molecules", "note": "Hydrolysis.", "ωB97M-V": 43.1, "PBE0-D3(BJ)": 37.1, "r²SCAN-D4": 45.6, "LC-ωPBE-D3(BJ)": 46.1, "ωB97M-V in C-PCM": 60.2}, {"member": "4 further water molecules", "note": "Hydrolysis. Its record lists a doubt.", "ωB97M-V": 42.1, "PBE0-D3(BJ)": 38.0, "r²SCAN-D4": 43.1, "LC-ωPBE-D3(BJ)": 42.0, "ωB97M-V in C-PCM": 50.8}, {"member": "6 further water molecules", "note": "Hydrolysis.", "ωB97M-V": 49.1, "PBE0-D3(BJ)": 50.6, "r²SCAN-D4": 54.4, "LC-ωPBE-D3(BJ)": 52.6, "ωB97M-V in C-PCM": 64.2}], "agreement": {"margin": 4.0, "all methods": {"on_each_member's_sign": {"agree": 6, "disagree": 0}, "on_each_pair's_order": {"agree": 6, "disagree": 4, "too_close_to_tell": 5}}, "PBE0-D3(BJ) against ωB97M-V": {"on_each_member's_sign": {"agree": 6, "disagree": 0}, "on_each_pair's_order": {"agree": 9, "disagree": 0, "too_close_to_tell": 6}, "mean_difference": 1.83, "mean_absolute_difference_as_percent_of_the_mean_size": 13.1, "mean_absolute_difference_in_changes_between_members_as_percent_of_their_mean_size": 78.3}, "r²SCAN-D4 against ωB97M-V": {"on_each_member's_sign": {"agree": 6, "disagree": 0}, "on_each_pair's_order": {"agree": 12, "disagree": 0, "too_close_to_tell": 3}, "mean_difference": 3.3, "mean_absolute_difference_as_percent_of_the_mean_size": 8.3, "mean_absolute_difference_in_changes_between_members_as_percent_of_their_mean_size": 19.3}, "LC-ωPBE-D3(BJ) against ωB97M-V": {"on_each_member's_sign": {"agree": 6, "disagree": 0}, "on_each_pair's_order": {"agree": 12, "disagree": 0, "too_close_to_tell": 3}, "mean_difference": 2.23, "mean_absolute_difference_as_percent_of_the_mean_size": 5.7, "mean_absolute_difference_in_changes_between_members_as_percent_of_their_mean_size": 16.4}, "ωB97M-V in C-PCM against ωB97M-V": {"on_each_member's_sign": {"agree": 6, "disagree": 0}, "on_each_pair's_order": {"agree": 6, "disagree": 4, "too_close_to_tell": 5}, "mean_difference": 21.2, "mean_absolute_difference_as_percent_of_the_mean_size": 53.7, "mean_absolute_difference_in_changes_between_members_as_percent_of_their_mean_size": 142.7}}}, {"quantity": "the path's highest free energy above the separate reactants at 25 °C, in kJ/mol", "methods_and_checks": ["Each cluster is a free molecule, whose name gives the bond that breaks after a dash, or as atoms 1 and 2 of its SMILES, and one step's rate isn't a film's etch rate. The functionals' values are def2-TZVPD single points by PySCF 2.15.1, in SMD water unless another continuum is named, on B3LYP-D4's structures, which a learned potential proposed, and with B3LYP-D4's vibrations. Any CCSD(T) is Psi4 1.11's DLPNO, with MP2's correction to the basis limit and ωB97M-V's solvation. The separate reactants are the cluster alone, and the etchant with its waters, each at 1 mol/L but for water, which is pure. Every method's barrier is along the path whose top is the lowest found by ωB97M-V, though it may start from a minimum beside that path, and every method's highest free energy is on that same path, which needn't be the lowest by the other methods. These calculations missed their check against measurements. ωB97M-V's barriers are 13 kJ/mol (17%) off on average for molecules in water, and order 49 of 53 clearly different pairs rightly, but its differences are about as far off as the measured ones are large. Against films' etch rates it's 27 kJ/mol (30%) off for Si, Ge and their compounds, and 44 (54%) too low for metals' oxides. It orders only 24 of 35 clear pairs of films rightly, and wrongly makes nitride faster than silica in dilute HF, and Ge slower than Si in H₂O₂.", "A metal starts with at most four neighbours here, fewer than it has in many solids, and so may react far more easily than its film. Its levels include its uptake of water, which is taken to be fast, so they aren't like for like with a nonmetal's. It can take up only the case's own few waters, which it shares with any second metal, so it may still have too few.", {"for": ["no further water molecules", "1 further water molecule"], "about": "The continuum alone hydrates a small ion too weakly, so with few waters the separate reactants lie too high, by tens of kJ/mol where there are none, and the levels above them are too low. The barrier can still be much higher, with so little water to carry a proton or hydrate the group that leaves."}, "Water's own path also runs in such a bath, so a barrier above water's doesn't mean that this etchant slows the step."], "members": [{"member": "no further water molecules", "ωB97M-V": 23.7, "PBE0-D3(BJ)": 17.5, "r²SCAN-D4": 19.9, "LC-ωPBE-D3(BJ)": 22.3, "ωB97M-V in C-PCM": 67.0}, {"member": "1 further water molecule", "ωB97M-V": 43.3, "PBE0-D3(BJ)": 53.9, "r²SCAN-D4": 46.3, "LC-ωPBE-D3(BJ)": 46.5, "ωB97M-V in C-PCM": 55.4}, {"member": "2 further water molecules", "ωB97M-V": 15.9, "PBE0-D3(BJ)": 31.6, "r²SCAN-D4": 21.3, "LC-ωPBE-D3(BJ)": 19.6, "ωB97M-V in C-PCM": 10.1}, {"member": "3 further water molecules", "ωB97M-V": 23.9, "PBE0-D3(BJ)": 37.1, "r²SCAN-D4": 25.8, "LC-ωPBE-D3(BJ)": 27.1, "ωB97M-V in C-PCM": 7.4}, {"member": "4 further water molecules", "ωB97M-V": 7.9, "PBE0-D3(BJ)": 26.4, "r²SCAN-D4": 9.4, "LC-ωPBE-D3(BJ)": 6.9, "ωB97M-V in C-PCM": -14.2}, {"member": "6 further water molecules", "ωB97M-V": 0.7, "PBE0-D3(BJ)": 20.6, "r²SCAN-D4": 0.2, "LC-ωPBE-D3(BJ)": 3.3, "ωB97M-V in C-PCM": -23.7}], "agreement": {"margin": 4.0, "all methods": {"on_each_member's_sign": {"agree": 4, "disagree": 2}, "on_each_pair's_order": {"agree": 8, "disagree": 4, "too_close_to_tell": 3}}, "PBE0-D3(BJ) against ωB97M-V": {"on_each_member's_sign": {"agree": 5, "disagree": 0, "too_close_to_tell": 1}, "on_each_pair's_order": {"agree": 11, "disagree": 2, "too_close_to_tell": 2}, "mean_difference": 12.0, "mean_absolute_difference_as_percent_of_the_mean_size": 72.9, "mean_absolute_difference_in_changes_between_members_as_percent_of_their_mean_size": 58.3}, "r²SCAN-D4 against ωB97M-V": {"on_each_member's_sign": {"agree": 5, "disagree": 0, "too_close_to_tell": 1}, "on_each_pair's_order": {"agree": 13, "disagree": 0, "too_close_to_tell": 2}, "mean_difference": 1.25, "mean_absolute_difference_as_percent_of_the_mean_size": 14.0, "mean_absolute_difference_in_changes_between_members_as_percent_of_their_mean_size": 21.2}, "LC-ωPBE-D3(BJ) against ωB97M-V": {"on_each_member's_sign": {"agree": 5, "disagree": 0, "too_close_to_tell": 1}, "on_each_pair's_order": {"agree": 12, "disagree": 0, "too_close_to_tell": 3}, "mean_difference": 1.72, "mean_absolute_difference_as_percent_of_the_mean_size": 13.1, "mean_absolute_difference_in_changes_between_members_as_percent_of_their_mean_size": 14.4}, "ωB97M-V in C-PCM against ωB97M-V": {"on_each_member's_sign": {"agree": 4, "disagree": 1, "too_close_to_tell": 1}, "on_each_pair's_order": {"agree": 12, "disagree": 1, "too_close_to_tell": 2}, "mean_difference": -2.23, "mean_absolute_difference_as_percent_of_the_mean_size": 107.6, "mean_absolute_difference_in_changes_between_members_as_percent_of_their_mean_size": 168.1}}}]}